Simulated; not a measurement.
{"formula": "FrAg2F7", "space_group": "C2/c", "property": "Bader charges", "method": {"name": "r²SCAN, with Bader's analysis of the density", "program": "our DFT code", "known_error": "In our tests on over 100 crystals, our DFT code's and VASP's mean charges of an element differed by 0.01 e in the median, and by about 0.3 e at most, in perchlorates, where our DFT code's match a calculation with all the electrons."}, "notes": ["A Bader charge is not an oxidation state: in a salt it's usually smaller, and in an alloy it also counts how the atoms share the space.", "Our own script averages the atoms' charges, and gives any maximum of the density on a bond between two like atoms of a non-metal or metalloid to those atoms.", "The values leave out spin–orbit coupling.", "The remaining notes are on the crystal's structure and ground state.", "Nearly all the compounds of Fr from which the hull is built are copies of like elements' compounds, so a missing competing phase is likelier than usual.", "In our tests on oxides and fluorides of Cu or Ag that is beyond divalent, the gap in r²SCAN was typically 45 to 65% narrower than HSE06's, which may itself be too wide."], "structure": {"cell": {"a": 11.492, "b": 10.871, "c": 6.751, "beta": 119.77}, "sites": [["Fr", "4e", 0, 0.1917, 0.25], ["Ag", "8f", 0.1798, 0.3952, 0.8664], ["F", "4e", 0, 0.6843, 0.25], ["F", "8f", 0.1465, 0.0369, 0.0248], ["F", "8f", 0.1254, 0.463, 0.4678], ["F", "8f", 0.235, 0.2491, 0.774]], "relaxed_in": "r²SCAN", "starting_structure": "a guess, made by putting other elements into another crystal's structure, with its cell estimated from like compounds, by learned potentials and a fit to DFT's volumes"}, "values": {"mean_charges_e": {"Fr": 0.98, "Ag": 1.54, "F": -0.58}, "mean_basin_volumes_Å3": {"Fr": 39.6, "Ag": 14.1, "F": 16.2}}, "ground_state": {"method": "r²SCAN", "program": "our DFT code", "energy_above_hull_meV_per_atom": 0, "magnetic_order": "none"}, "run_times": {"this_property": ["Our DFT code, r²SCAN single point with Bader charges (20 atoms, 120 k-points): 19 s on 16 vCPUs (Intel Xeon)."]}}